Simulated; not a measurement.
{"material": "I4₁/amd YPO₄(110) on R-3 CaPdF₆(01-12)", "family": "junctions of semiconductors and insulators", "design": {"substrate": "CaPdF6", "film": "YPO4", "fit": 1}, "method": "One abrupt interface between two stoichiometric slabs in vacuum, at 0 K, with the film strained to the substrate. Indices are on the axes of each space group's standard setting. Each crystal was relaxed beforehand in r²SCAN+rVV10 in VASP. The learned potential PET-MAD ranked its faces and endings, and with D3 chose the arrangement, and but for magnetic metals and some other magnets set the film's thinning and inner displacements and each slab's far face, which DFT holds as they are. r²SCAN+rVV10 in our DFT code (PAW, 480 eV, dipole correction) relaxed up to 6 Å on each side of the interface, and the same atoms of each slab alone, for up to three pairs of endings. The values are those of the pair with the highest work of separation less the cost of its two cuts, which is the potential's less what the bare slabs gain in DFT. Band edges are those of the unstrained bulk crystals in HSE06, plus any spin–orbit shift from r²SCAN in VASP, lined up by the atoms' potentials in each slab's middle, and followed to the interface along any field there.", "check_against_measurements": {"summary": "The valence offsets were compared with published measurements on 103 pairs, whatever face was measured, and the conduction offsets on 40, many of them derived from measured gaps. They were 0.91 and 0.93 eV off (root mean square). Half of the valence offsets were within 0.38 eV, but 19 missed by over 1 eV, and the worst by 3.9 eV. Sorted afterwards, those with a face that is said to be made neutral by a partly filled plane, or with a warning of a field, did no better than predicting no change, and those with a gap of over 6 eV were about 1.2 eV off. The work and the dipole are unchecked. About a fifth of the library was added after this comparison: most of its magnets, ordered alloys and semimetals, every crystal of over 24 atoms, and those with Pr, Nd or a noble gas.", "properties": {"valence offset": {"bar": "missed, with a mean error in a change of 0.92 eV, against a bar of 0.35 and 1.76 for predicting no change", "least_change_taken_as_resolved": "0.95 eV"}, "conduction offset": {"bar": "missed, with a mean error in a change of 0.70 eV, against a bar of 0.35 and 1.42 for predicting no change", "least_change_taken_as_resolved": "0.95 eV"}}}, "known_limit": "Our DFT code often warns that a k-mesh, which is shifted off Γ, lacks the crystal's symmetry. For 107 bulk crystals with that warning, the HSE06 gaps were within 0.1 eV of VASP's. Its effect on the slabs is untested.", "warnings": ["Nothing tests how far the two crystals would react in time, or whether this interface could be grown. Other faces, endings or oxygen contents can give very different values."], "caution": "Some of these results are doubtful; see the notes after them.", "substrate": {"formula": "CaPdF6", "space_group": "R-3", "lattice_lengths_A": [5.058, 5.058, 14.7], "face": "(01-12)", "cells_in_the_ending": 1, "outer_planes_before_relaxing": "F, F₂ at 1.0 Å, CaPd at 1.7 Å, F₂ at 2.3 Å", "on_the_relaxed_bare_face": "each element's outermost atom lies at a depth of 0.0 Å for F, 1.3 Å for Pd and 1.4 Å for Ca", "hse06_gap_eV": 4.43, "r2scan_rvv10_gap_without_spin_orbit_coupling_eV": 2.65, "spin_orbit_coupling_included": true, "bare_ionisation_energy_eV": 10.04, "bare_electron_affinity_eV": 5.61}, "film": {"formula": "YPO4", "space_group": "I4_1/amd", "lattice_lengths_A": [6.861, 6.861, 6.022], "face": "(110)", "cells_in_the_ending": 1, "outer_planes_before_relaxing": "O₂, YP at 0.9 Å, O₂ at 1.7 Å, O₂ at 2.4 Å", "on_the_relaxed_bare_face": "each element's outermost atom lies at a depth of 0.0 Å for O, 0.8 Å for P and 1.0 Å for Y", "note": "The lattice lengths are the unstrained crystal's, and the bare levels the strained film's.", "hse06_gap_eV": 7.87, "r2scan_rvv10_gap_without_spin_orbit_coupling_eV": 6.61, "spin_orbit_coupling_included": true, "bare_ionisation_energy_eV": 9.14, "bare_electron_affinity_eV": 1.26}, "fit": "2 cells of YPO₄(110) on 2 of CaPdF₆(01-12), with [1-1-1] along [01-1-1], in 57.7 Å² and 176 atoms; the film is strained by +2.6% and −3.7% in the plane and +0.3% along its normal", "values": {"valence_offset_eV": 1.23, "conduction_offset_eV": 4.67, "work_of_separation_J_per_m2": 0.59, "shortest_distance_across_A": 2.42, "interface_dipole_eV": 0.32, "alignment": "staggered (type II), with the lower conduction edge in CaPdF₆ and the higher valence edge in YPO₄"}, "standard_errors": {}, "definitions": {"valence_offset_eV": "The film's valence edge less the substrate's.", "conduction_offset_eV": "The film's conduction edge less the substrate's.", "work_of_separation_J_per_m2": "The energy to part the interface into two relaxed slabs, with the film still strained.", "shortest_distance_across_A": "The shortest distance between an atom of the substrate and one of the film.", "interface_dipole_eV": "How far joining raises the film's levels against the substrate's, from where a common vacuum level puts them."}, "search": ["the learned potential PET-MAD, with D3's dispersion, relaxed 32 placings, and has a work of separation of 0.70 J/m² for this one", "CaPdF₆ ends, before relaxing and in one cell of its face, in F, F₂ at 1.0 Å, CaPd at 1.7 Å, F₂ at 2.3 Å", "YPO₄ ends, before relaxing and in one cell of its face, in O₂, YP at 0.9 Å, O₂ at 1.7 Å, O₂ at 2.4 Å"], "other_endings": [], "bonding": "shortest distance across 2.42 Å (Y–F, the film's atom first); contacts within 1.17 times their covalent radii and 0.7 Å of both atoms' shortest: Y–F 5.2 per nm² at 2.42–2.60 Å, O–Ca 3.5 per nm² at 2.48–2.53 Å, P–Ca 1.7 per nm² at 3.07 Å", "structure": {"cell_A": [[0.0, 5.704, 0.0], [-10.116, 0.0, 0.0], [0.0, 0.0, 51.2]], "symbols": "F F F Ca Pd F F F F F F Ca Pd F F F F F F Ca Pd F F F F F F Ca Pd F F F F F F Ca Pd F F F F F F Ca Pd F F F F F F Ca Pd F F F F F F Ca Pd F F F F F F Ca Pd F F F F F F Ca Pd F F F O O Y P O O O O Y P O O O O Y P O O O O Y P O O O O Y P O O O O Y P O O O O Y P O O O O Y P O O O O Y P O O O O Y P O O O O Y P O O O O Y P O O O O Y P O O O O Y P O O O O Y P O O O O Y P O O", "substrate_atoms": 80, "positions_from_the_learned_potential_A": [[-1.62, 5.68, 6.5], [-4.02, 0.58, 7.52], [-3.2, 3.66, 7.49], [-4.96, 2.44, 8.26], [-2.48, 5.33, 8.13], [-1.78, 1.29, 8.78], [-0.94, 4.36, 8.75], [-3.33, 4.96, 9.85], [-4.17, 2.14, 10.29], [-1.53, 2.76, 11.29], [-0.69, 0.16, 11.34], [-2.53, 4.68, 11.96], [-5.06, 1.83, 11.96], [-4.37, 3.51, 12.57], [-3.51, 0.91, 12.62], [-0.86, 1.52, 13.64], [-1.67, 4.38, 14.04], [-4.07, 4.99, 15.06], [-3.22, 2.39, 15.11], [-5.06, 1.22, 15.72], [-2.53, 4.07, 15.72], [-1.84, 0.04, 16.33], [-0.99, 3.15, 16.38], [-3.38, 3.76, 17.41], [-4.2, 0.92, 17.8], [-1.54, 1.53, 18.82], [-0.69, 4.64, 18.87], [-2.54, 3.46, 19.46], [-5.05, 0.61, 19.49], [-4.4, 2.32, 20.06], [-3.49, 5.4, 20.11], [-0.89, 0.36, 21.13], [-2.12, 3.56, 21.76], [-4.47, 4.01, 23.05], [-3.75, 1.44, 22.51], [-5.41, 0.31, 23.58], [-2.92, 2.93, 23.36], [-2.01, 4.49, 24.12], [-1.41, 1.78, 23.55], [-3.84, 2.08, 24.92], [-6.68, 5.68, 6.5], [-9.08, 0.58, 7.52], [-8.26, 3.66, 7.49], [-10.02, 2.44, 8.26], [-7.54, 5.33, 8.13], [-6.84, 1.29, 8.78], [-6.0, 4.36, 8.75], [-8.38, 4.96, 9.85], [-9.23, 2.14, 10.29], [-6.59, 2.76, 11.29], [-5.75, 0.16, 11.34], [-7.59, 4.68, 11.96], [0.0, 1.83, 11.96], [-9.43, 3.51, 12.57], [-8.57, 0.91, 12.62], [-5.91, 1.52, 13.64], [-6.73, 4.38, 14.04], [-9.13, 4.99, 15.06], [-8.28, 2.39, 15.11], [0.0, 1.22, 15.72], [-7.59, 4.07, 15.72], [-6.9, 0.04, 16.33], [-6.04, 3.15, 16.38], [-8.44, 3.76, 17.41], [-9.26, 0.92, 17.8], [-6.6, 1.53, 18.82], [-5.75, 4.64, 18.87], [-7.56, 3.45, 19.49], [-10.11, 0.61, 19.46], [-9.43, 2.29, 20.05], [-8.53, 5.42, 20.09], [-5.84, 0.25, 21.2], [-7.0, 2.66, 21.76], [-9.43, 3.85, 22.06], [-8.78, 1.49, 23.25], [-0.26, 5.62, 23.17], [-8.06, 3.25, 23.22], [-7.35, 5.01, 23.06], [-6.75, 2.7, 24.55], [-9.09, 4.14, 24.66], [-1.54, 5.22, 44.7], [-9.08, 5.0, 44.69], [-2.78, 3.69, 43.64], [-0.26, 5.11, 43.89], [-0.54, 3.86, 42.98], [-10.09, 0.66, 42.99], [-2.43, 2.05, 42.14], [-8.2, 2.47, 42.14], [-0.26, 2.26, 41.34], [-2.78, 0.83, 41.28], [-1.54, 0.56, 40.44], [-9.09, 3.96, 40.43], [-9.08, 1.11, 39.74], [-1.54, 3.41, 39.74], [-0.25, 5.11, 38.87], [-2.78, 3.69, 38.88], [-8.22, 5.33, 38.02], [-2.4, 4.89, 38.02], [-9.99, 3.47, 37.29], [-0.64, 1.05, 37.29], [-2.79, 0.83, 36.44], [-0.25, 2.26, 36.43], [-9.13, 1.97, 35.58], [-1.5, 2.54, 35.57], [-1.5, 5.4, 34.87], [-9.13, 4.82, 34.87], [-2.78, 3.69, 34.0], [-0.26, 5.11, 34.01], [-0.64, 3.91, 33.15], [-9.99, 0.62, 33.15], [-2.41, 2.04, 32.42], [-8.22, 2.48, 32.43], [-0.26, 2.26, 31.58], [-2.78, 0.83, 31.56], [-1.54, 0.54, 30.73], [-9.09, 3.96, 30.72], [-9.07, 1.1, 30.01], [-1.56, 3.41, 30.03], [-0.24, 5.09, 29.1], [-2.8, 3.7, 29.15], [-8.18, 5.31, 28.28], [-2.42, 4.88, 28.27], [-9.92, 3.45, 27.61], [-0.67, 1.0, 27.64], [-2.82, 0.92, 26.73], [-0.22, 2.21, 26.76], [-9.09, 1.85, 25.99], [-1.48, 2.51, 25.98], [-6.6, 2.37, 44.7], [-4.02, 2.15, 44.69], [-7.84, 0.84, 43.64], [-5.31, 2.26, 43.89], [-5.6, 1.01, 42.98], [-5.03, 3.52, 42.99], [-7.48, 4.91, 42.14], [-3.15, 5.32, 42.14], [-5.31, 5.11, 41.34], [-7.84, 3.69, 41.28], [-6.59, 3.42, 40.44], [-4.03, 1.1, 40.43], [-4.03, 3.96, 39.74], [-6.6, 0.56, 39.74], [-5.31, 2.26, 38.87], [-7.84, 0.83, 38.88], [-3.16, 2.48, 38.02], [-7.46, 2.04, 38.02], [-4.93, 0.61, 37.29], [-5.69, 3.91, 37.29], [-7.84, 3.69, 36.44], [-5.31, 5.11, 36.43], [-4.07, 4.82, 35.58], [-6.56, 5.4, 35.57], [-6.56, 2.55, 34.87], [-4.07, 1.97, 34.87], [-7.84, 0.83, 34.0], [-5.31, 2.26, 34.01], [-5.69, 1.06, 33.15], [-4.93, 3.47, 33.15], [-7.46, 4.89, 32.42], [-3.16, 5.33, 32.43], [-5.31, 5.11, 31.58], [-7.84, 3.68, 31.56], [-6.6, 3.4, 30.72], [-4.03, 1.12, 30.73], [-4.04, 3.99, 30.01], [-6.59, 0.55, 30.02], [-5.33, 2.28, 29.11], [-7.83, 0.82, 29.14], [-3.19, 2.46, 28.33], [-7.44, 2.05, 28.3], [-4.99, 0.63, 27.57], [-5.64, 3.87, 27.41], [-7.83, 3.62, 26.63], [-5.33, 5.16, 26.61], [-4.12, 5.09, 25.69], [-6.58, 5.41, 25.76]], "relaxed_positions_A": [[-1.62, 5.68, 6.5], [-4.02, 0.58, 7.52], [-3.2, 3.66, 7.49], [-4.96, 2.44, 8.26], [-2.48, 5.33, 8.13], [-1.78, 1.29, 8.78], [-0.94, 4.36, 8.75], [-3.33, 4.96, 9.85], [-4.17, 2.14, 10.29], [-1.53, 2.76, 11.29], [-0.69, 0.16, 11.34], [-2.53, 4.68, 11.96], [-5.06, 1.83, 11.96], [-4.37, 3.51, 12.57], [-3.51, 0.91, 12.62], [-0.86, 1.52, 13.64], [-1.67, 4.38, 14.04], [-4.07, 4.99, 15.06], [-3.22, 2.39, 15.11], [-5.06, 1.22, 15.72], [-2.53, 4.07, 15.72], [-1.84, 0.04, 16.33], [-0.99, 3.15, 16.38], [-3.38, 3.76, 17.41], [-4.2, 0.92, 17.8], [-1.54, 1.53, 18.82], [-0.69, 4.64, 18.87], [-2.54, 3.46, 19.47], [-5.06, 0.61, 19.49], [-4.41, 2.32, 20.05], [-3.5, 5.41, 20.11], [-0.87, 0.34, 21.14], [-2.15, 3.53, 21.72], [-4.47, 4.05, 23.02], [-3.84, 1.47, 22.49], [-5.41, 0.32, 23.67], [-2.95, 2.92, 23.33], [-2.0, 4.45, 24.08], [-1.47, 1.73, 23.5], [-3.84, 2.12, 24.9], [-6.68, 5.68, 6.5], [-9.08, 0.58, 7.52], [-8.26, 3.66, 7.49], [-10.02, 2.44, 8.26], [-7.54, 5.33, 8.13], [-6.84, 1.29, 8.78], [-6.0, 4.36, 8.75], [-8.38, 4.96, 9.85], [-9.23, 2.14, 10.29], [-6.59, 2.76, 11.29], [-5.75, 0.16, 11.34], [-7.59, 4.68, 11.96], [0.0, 1.83, 11.96], [-9.43, 3.51, 12.57], [-8.57, 0.91, 12.62], [-5.91, 1.52, 13.64], [-6.73, 4.38, 14.04], [-9.13, 4.99, 15.06], [-8.28, 2.39, 15.11], [0.0, 1.22, 15.72], [-7.59, 4.07, 15.72], [-6.9, 0.04, 16.33], [-6.04, 3.15, 16.38], [-8.44, 3.76, 17.41], [-9.26, 0.92, 17.8], [-6.6, 1.53, 18.82], [-5.75, 4.64, 18.87], [-7.56, 3.46, 19.51], [-10.11, 0.61, 19.46], [-9.44, 2.29, 20.05], [-8.54, 5.43, 20.08], [-5.86, 0.26, 21.18], [-7.02, 2.7, 21.73], [-9.43, 3.89, 22.06], [-8.79, 1.53, 23.22], [-0.24, 5.63, 23.22], [-8.05, 3.28, 23.2], [-7.32, 5.02, 23.04], [-6.73, 2.68, 24.49], [-9.07, 4.14, 24.65], [-1.55, 5.22, 44.71], [-9.08, 4.99, 44.7], [-2.79, 3.68, 43.65], [-0.26, 5.1, 43.9], [-0.55, 3.85, 42.99], [-10.09, 0.66, 42.99], [-2.43, 2.05, 42.14], [-8.21, 2.46, 42.15], [-0.26, 2.25, 41.35], [-2.79, 0.83, 41.29], [-1.54, 0.56, 40.44], [-9.09, 3.95, 40.44], [-9.09, 1.1, 39.75], [-1.55, 3.4, 39.75], [-0.26, 5.1, 38.87], [-2.79, 3.68, 38.89], [-8.23, 5.33, 38.02], [-2.41, 4.89, 38.03], [-10.0, 3.46, 37.3], [-0.64, 1.05, 37.3], [-2.79, 0.83, 36.45], [-0.26, 2.25, 36.43], [-9.13, 1.96, 35.58], [-1.5, 2.54, 35.58], [-1.5, 5.39, 34.87], [-9.13, 4.82, 34.87], [-2.79, 3.68, 34.01], [-0.26, 5.1, 34.02], [-0.64, 3.9, 33.16], [-9.99, 0.61, 33.16], [-2.41, 2.03, 32.43], [-8.23, 2.47, 32.43], [-0.26, 2.25, 31.58], [-2.79, 0.82, 31.57], [-1.54, 0.54, 30.71], [-9.09, 3.95, 30.71], [-9.08, 1.09, 29.98], [-1.56, 3.41, 30.01], [-0.24, 5.07, 29.12], [-2.8, 3.7, 29.15], [-8.18, 5.3, 28.26], [-2.42, 4.88, 28.25], [-9.94, 3.44, 27.56], [-0.65, 0.98, 27.62], [-2.82, 0.92, 26.77], [-0.21, 2.18, 26.73], [-9.08, 1.84, 25.94], [-1.47, 2.46, 25.93], [-6.6, 2.36, 44.71], [-4.02, 2.14, 44.7], [-7.84, 0.83, 43.65], [-5.32, 2.25, 43.9], [-5.6, 1.0, 42.99], [-5.03, 3.51, 42.99], [-7.49, 4.9, 42.14], [-3.15, 5.31, 42.15], [-5.32, 5.11, 41.35], [-7.84, 3.68, 41.29], [-6.6, 3.41, 40.44], [-4.03, 1.1, 40.44], [-4.03, 3.95, 39.75], [-6.6, 0.55, 39.75], [-5.32, 2.25, 38.87], [-7.85, 0.83, 38.89], [-3.17, 2.47, 38.02], [-7.46, 2.03, 38.03], [-4.94, 0.61, 37.3], [-5.7, 3.9, 37.3], [-7.85, 3.68, 36.45], [-5.32, 5.1, 36.43], [-4.07, 4.82, 35.58], [-6.56, 5.39, 35.58], [-6.56, 2.54, 34.87], [-4.07, 1.96, 34.87], [-7.84, 0.83, 34.01], [-5.32, 2.25, 34.02], [-5.7, 1.05, 33.16], [-4.94, 3.46, 33.16], [-7.47, 4.88, 32.43], [-3.17, 5.32, 32.43], [-5.32, 5.1, 31.58], [-7.84, 3.68, 31.57], [-6.6, 3.4, 30.71], [-4.03, 1.11, 30.72], [-4.05, 3.99, 29.99], [-6.59, 0.54, 30.0], [-5.33, 2.26, 29.14], [-7.83, 0.81, 29.13], [-3.2, 2.47, 28.32], [-7.44, 2.04, 28.29], [-5.0, 0.62, 27.56], [-5.62, 3.85, 27.39], [-7.83, 3.6, 26.66], [-5.34, 5.15, 26.61], [-4.13, 5.12, 25.66], [-6.59, 5.38, 25.75]], "largest_force_eV_per_A": 0.037}, "notes_on_the_results": {"warnings": ["Alone, the slab of CaPdF₆ carries a field, by which its bare levels were moved 0.13 eV.", "The joined cell has rearranged, moving an atom of F in CaPdF₆ by 1.7 Å, and another search could end elsewhere.", "Alone, the slab of CaPdF₆ has rearranged, moving an atom of F by 1.4 Å. Its bare levels are that slab's, and the work is measured against it."]}, "run_times": ["structure search with the learned potential PET-MAD and D3 (176 atoms): 478 s on 16 vCPUs (AMD EPYC).", "r²SCAN+rVV10 potentials and edges of a bulk crystal in our DFT code, 2 runs (8 to 12 atoms): 11 to 15 s each on 16 vCPUs (Intel Xeon).", "HSE06 band edges of a bulk crystal in our DFT code, 2 runs (8 to 12 atoms): 9 to 24 s each on 16 vCPUs (AMD EPYC).", "r²SCAN+rVV10 relaxation of a slab in our DFT code, 3 runs (80 to 176 atoms): 68 to 1,061 s each on 16 vCPUs (AMD EPYC, Intel Xeon).", "r²SCAN+rVV10 single point of a slab in our DFT code, 3 runs (80 to 176 atoms): 33 to 168 s each on 16 vCPUs (Intel Xeon)."]}